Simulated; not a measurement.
{"series": "Wet etching by H₃O⁺ (hydrolysis), with 3 further water molecules: SiF₂ in a ring of O and SiH₂", "what_changes": "the ring's size", "about": "These values are gathered from the members' own records, and the series may have further members that aren't given here. A pair of members is compared in the methods that have both. The methods disagree on it if two put it in opposite orders, each by more than any stated margin, and it's otherwise too close to tell if one is within that margin. Signs are counted likewise. A percentage is null where the mean size is within the margin. Agreement between methods doesn't show that they're right.", "quantities": [{"quantity": "the free-energy barrier at 25 °C, in kJ/mol, as the largest rise from the separate reactants, their complex or an intermediate", "methods_and_checks": ["Each cluster is a free molecule, whose name gives the bond that breaks after a dash, or as atoms 1 and 2 of its SMILES, and one step's rate isn't a film's etch rate. The functionals' values are def2-TZVPD single points by PySCF 2.15.1, in SMD water unless another continuum is named, on B3LYP-D4's structures, which a learned potential proposed, and with B3LYP-D4's vibrations. Any CCSD(T) is Psi4 1.11's DLPNO, with MP2's correction to the basis limit and ωB97M-V's solvation. The separate reactants are the cluster alone, and the etchant with its waters, each at 1 mol/L but for water, which is pure. Every method's barrier is along the path whose top is the lowest found by ωB97M-V, though it may start from a minimum beside that path, and every method's highest free energy is on that same path, which needn't be the lowest by the other methods. These calculations missed their check against measurements. ωB97M-V's barriers are 13 kJ/mol (17%) off on average for molecules in water, and order 49 of 53 clearly different pairs rightly, but its differences are about as far off as the measured ones are large. Against films' etch rates it's 27 kJ/mol (30%) off for Si, Ge and their compounds, and 44 (54%) too low for metals' oxides. It orders only 24 of 35 clear pairs of films rightly, and wrongly makes nitride faster than silica in dilute HF, and Ge slower than Si in H₂O₂.", "H₃O⁺ has to stay beside the bond, and one of its own few waters attacks, so its barrier is probably higher than in a bath. ", "Water's own path also runs in such a bath, so a barrier above water's doesn't mean that this etchant slows the step."], "members": [{"member": "SiF₂–O in the ring SiF₂O(SiH₂O)", "note": "Associative. Its record lists a doubt.", "PBE0-D3(BJ)": 34.6, "r²SCAN-D4": 34.0, "LC-ωPBE-D3(BJ)": 38.4, "CCSD(T)": 38.1, "ωB97M-V in C-PCM": 38.8}, {"member": "SiF₂–O in the ring SiF₂O(SiH₂O)₂", "note": "Associative.", "PBE0-D3(BJ)": 76.4, "r²SCAN-D4": 69.7, "LC-ωPBE-D3(BJ)": 75.4, "ωB97M-V in C-PCM": 81.3}, {"member": "SiF₂–O in the ring SiF₂O(SiH₂O)₃", "note": "Associative.", "PBE0-D3(BJ)": 79.9, "r²SCAN-D4": 76.1, "LC-ωPBE-D3(BJ)": 79.5, "ωB97M-V in C-PCM": 105.5}, {"member": "SiF₂–O in the ring SiF₂O(SiH₂O)₄", "note": "Associative.", "PBE0-D3(BJ)": 76.6, "r²SCAN-D4": 74.8, "LC-ωPBE-D3(BJ)": 78.8, "ωB97M-V in C-PCM": 91.4}]}, {"quantity": "the path's highest free energy above the separate reactants at 25 °C, in kJ/mol", "methods_and_checks": ["Each cluster is a free molecule, whose name gives the bond that breaks after a dash, or as atoms 1 and 2 of its SMILES, and one step's rate isn't a film's etch rate. The functionals' values are def2-TZVPD single points by PySCF 2.15.1, in SMD water unless another continuum is named, on B3LYP-D4's structures, which a learned potential proposed, and with B3LYP-D4's vibrations. Any CCSD(T) is Psi4 1.11's DLPNO, with MP2's correction to the basis limit and ωB97M-V's solvation. The separate reactants are the cluster alone, and the etchant with its waters, each at 1 mol/L but for water, which is pure. Every method's barrier is along the path whose top is the lowest found by ωB97M-V, though it may start from a minimum beside that path, and every method's highest free energy is on that same path, which needn't be the lowest by the other methods. These calculations missed their check against measurements. ωB97M-V's barriers are 13 kJ/mol (17%) off on average for molecules in water, and order 49 of 53 clearly different pairs rightly, but its differences are about as far off as the measured ones are large. Against films' etch rates it's 27 kJ/mol (30%) off for Si, Ge and their compounds, and 44 (54%) too low for metals' oxides. It orders only 24 of 35 clear pairs of films rightly, and wrongly makes nitride faster than silica in dilute HF, and Ge slower than Si in H₂O₂.", "H₃O⁺ has to stay beside the bond, and one of its own few waters attacks, so its barrier is probably higher than in a bath. ", "Water's own path also runs in such a bath, so a barrier above water's doesn't mean that this etchant slows the step."], "members": [{"member": "SiF₂–O in the ring SiF₂O(SiH₂O)", "PBE0-D3(BJ)": 34.6, "r²SCAN-D4": 34.0, "LC-ωPBE-D3(BJ)": 38.4, "CCSD(T)": 38.1, "ωB97M-V in C-PCM": 38.8}, {"member": "SiF₂–O in the ring SiF₂O(SiH₂O)₂", "PBE0-D3(BJ)": 76.4, "r²SCAN-D4": 69.7, "LC-ωPBE-D3(BJ)": 75.4, "ωB97M-V in C-PCM": 81.3}, {"member": "SiF₂–O in the ring SiF₂O(SiH₂O)₃", "PBE0-D3(BJ)": 79.9, "r²SCAN-D4": 76.1, "LC-ωPBE-D3(BJ)": 79.5, "ωB97M-V in C-PCM": 105.5}, {"member": "SiF₂–O in the ring SiF₂O(SiH₂O)₄", "PBE0-D3(BJ)": 76.6, "r²SCAN-D4": 74.8, "LC-ωPBE-D3(BJ)": 78.8, "ωB97M-V in C-PCM": 91.4}]}]}